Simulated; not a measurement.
{"formula": "CrRh2O6", "space_group": "P4_2/mnm", "property": "magnetocrystalline anisotropy and orbital moments", "method": {"name": "r²SCAN with spin–orbit coupling, by second variation with a local stand-in for r²SCAN's exchange–correlation kernel in the spins' response", "program": "dft", "known_error": "On 20 ferromagnetic metals in our tests, given their measured structures and orders, it had the measured easy direction for 15 and the anisotropy constant within a factor of two for 10, but another order can reverse its sign."}, "notes": ["The finest k-mesh has 1,728 points, with 107 empty bands and a smearing of 0.1 eV.", "An element's sites are numbered as they come in the structure.", "The remaining notes are on the crystal's structure and ground state.", "Without a U, r²SCAN can turn an insulating oxide or halide with moments into a metal.", "r²SCAN can give a metal moments that are too large, or that the real one lacks, and can choose the wrong order."], "caution": "The crystal's structure or ground state is in some doubt; see the notes after the results.", "values": {"anisotropy_constant_MJ_per_m3": null}, "structure": {"cell": {"a": 4.468, "c": 9.085}, "sites": [["Cr", "2a", 0, 0, 0], ["Rh", "4e", 0, 0, 0.3324], ["O", "4f", 0.2996, 0.2996, 0], ["O", "8j", 0.3076, 0.3076, 0.3383]], "relaxed_in": "r²SCAN", "starting_structure": "a guess, made by putting other elements into another crystal's structure, and relaxing or resizing it with learned potentials"}, "ground_state": {"method": "r²SCAN", "program": "dft", "energy_above_hull_meV_per_atom": 0, "magnetic_order": "ferrimagnetic"}, "notes_on_the_results": {"notes": ["None of the figures below is given as a value, since it is an oxide or a halide that comes out as a metal, which is often false and then spoils the anisotropy.", "Spin–orbit coupling is added to the collinear state by second variation. In r²SCAN the spin moments within atomic spheres are Cr 1.76, Rh −0.41, O1 −0.16, O2 −0.15 μB. The magnetic atoms are taken to be those of Cr.", "The easy axis comes out as c. Spins at right angles to it, along a, cost 1.19 meV per magnetic atom more, so K = 2.10 MJ/m³, to within about 0.06 from the k-points and their smearing.", "Orbital moments within atomic spheres, in second variation, with the spins along c and then along a, and positive where parallel to the atom's spin: Cr −0.034 and −0.029; Rh 0.032 and 0.018; O1 0.006 and 0.005; O2 0.008 and 0.003 μB.", "The remaining notes are on the crystal's structure and ground state.", "The ground state leaves out spin–orbit coupling, which is strong on Rh, and can change or remove the moments, and with them the order and any gap."]}, "run_times": {"this_property": ["r²SCAN single point with force-theorem magnetic anisotropy, 2 runs (18 atoms, 216 k-points, spin-polarised): 30 s and 88 s (1,728-point k-mesh for the non-self-consistent bands) on 16 vCPUs (AMD EPYC).", "pymatgen, Ewald sums of magnetic dipoles: 1 s on 4 vCPUs (Intel Xeon).", "Together these used 32 vCPU-minutes."]}}